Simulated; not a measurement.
{"material": "Pnma TaVO₅(100) on C2/c Ta₂O₅(100)", "family": "junctions of semiconductors and insulators", "design": {"substrate": "Ta2O5", "film": "TaVO5", "fit": 1}, "method": "One abrupt interface between two stoichiometric slabs in vacuum, at 0 K, with the film strained to the substrate. Indices are on the axes of each space group's standard setting. Each crystal was relaxed beforehand in r²SCAN+rVV10 in VASP. The learned potential PET-MAD ranked its faces and endings, and with D3 chose the arrangement, and but for magnetic metals and some other magnets set the film's thinning and inner displacements and each slab's far face, which DFT holds as they are. r²SCAN+rVV10 in our DFT code (PAW, 480 eV, dipole correction) relaxed up to 6 Å on each side of the interface, and the same atoms of each slab alone, for up to three pairs of endings. The values are those of the pair with the highest work of separation less the cost of its two cuts, which is the potential's less what the bare slabs gain in DFT. Band edges are those of the unstrained bulk crystals in HSE06, plus any spin–orbit shift from r²SCAN in VASP, lined up by the atoms' potentials in each slab's middle, and followed to the interface along any field there.", "check_against_measurements": {"summary": "The valence offsets were compared with published measurements on 103 pairs, whatever face was measured, and the conduction offsets on 40, many of them derived from measured gaps. They were 0.91 and 0.93 eV off (root mean square). Half of the valence offsets were within 0.38 eV, but 19 missed by over 1 eV, and the worst by 3.9 eV. Sorted afterwards, those with a face that is said to be made neutral by a partly filled plane, or with a warning of a field, did no better than predicting no change, and those with a gap of over 6 eV were about 1.2 eV off. The work and the dipole are unchecked. About a fifth of the library was added after this comparison: most of its magnets, ordered alloys and semimetals, every crystal of over 24 atoms, and those with Pr, Nd or a noble gas.", "properties": {"valence offset": {"bar": "missed, with a mean error in a change of 0.92 eV, against a bar of 0.35 and 1.76 for predicting no change", "least_change_taken_as_resolved": "0.95 eV"}, "conduction offset": {"bar": "missed, with a mean error in a change of 0.70 eV, against a bar of 0.35 and 1.42 for predicting no change", "least_change_taken_as_resolved": "0.95 eV"}}}, "known_limit": "Our DFT code often warns that a k-mesh, which is shifted off Γ, lacks the crystal's symmetry. For 107 bulk crystals with that warning, the HSE06 gaps were within 0.1 eV of VASP's. Its effect on the slabs is untested.", "warnings": ["This is the B form of Ta₂O₅, which is made under pressure, and not the form of usual films.", "Only those faces of TaVO₅ that have small cells were tried, so it may have one of lower energy.", "Nothing tests how far the two crystals would react in time, or whether this interface could be grown. Other faces, endings or oxygen contents can give very different values."], "caution": "Some of these results are doubtful; see the notes after them.", "substrate": {"formula": "Ta2O5", "space_group": "C2/c", "lattice_lengths_A": [12.798, 4.838, 5.511], "face": "(100)", "cells_in_the_ending": 1, "outer_planes_before_relaxing": "O₂, Ta₂ at 0.8 Å, O₂ at 1.2 Å, O₂ at 2.5 Å", "on_the_relaxed_bare_face": "each element's outermost atom lies at a depth of 0.0 Å for O and 0.9 Å for Ta", "hse06_gap_eV": 4.69, "r2scan_rvv10_gap_without_spin_orbit_coupling_eV": 3.68, "spin_orbit_coupling_included": true, "bare_ionisation_energy_eV": 8.86, "bare_electron_affinity_eV": 4.17}, "film": {"formula": "TaVO5", "space_group": "Pnma", "lattice_lengths_A": [11.886, 5.54, 6.951], "face": "(100)", "cells_in_the_ending": 1, "outer_planes_before_relaxing": "O, V at 1.7 Å, O₂ at 2.1 Å, TaO at 2.7 Å", "on_the_relaxed_bare_face": "each element's outermost atom lies at a depth of 0.0 Å for O, 1.5 Å for V and 2.8 Å for Ta", "note": "The lattice lengths are the unstrained crystal's, and the bare levels the strained film's.", "hse06_gap_eV": 3.5, "r2scan_rvv10_gap_without_spin_orbit_coupling_eV": 2.52, "spin_orbit_coupling_included": true, "bare_ionisation_energy_eV": 9.34, "bare_electron_affinity_eV": 5.84}, "fit": "2 cells of TaVO₅(100) on 3 of Ta₂O₅(100), with [010] along [001], in 80.0 Å² and 238 atoms; the film is strained by +4.4% and −0.5% in the plane and −1.8% along its normal", "values": {"valence_offset_eV": -1.36, "conduction_offset_eV": -2.55, "work_of_separation_J_per_m2": 0.24, "shortest_distance_across_A": 2.23, "interface_dipole_eV": -0.87, "alignment": "staggered (type II), with the lower conduction edge in TaVO₅ and the higher valence edge in Ta₂O₅"}, "standard_errors": {}, "definitions": {"valence_offset_eV": "The film's valence edge less the substrate's.", "conduction_offset_eV": "The film's conduction edge less the substrate's.", "work_of_separation_J_per_m2": "The energy to part the interface into two relaxed slabs, with the film still strained.", "shortest_distance_across_A": "The shortest distance between an atom of the substrate and one of the film.", "interface_dipole_eV": "How far joining raises the film's levels against the substrate's, from where a common vacuum level puts them."}, "search": ["the learned potential PET-MAD, with D3's dispersion, relaxed 32 placings, and has a work of separation of 0.29 J/m² for this one", "Ta₂O₅ ends, before relaxing and in one cell of its face, in O₂, Ta₂ at 0.8 Å, O₂ at 1.2 Å, O₂ at 2.5 Å", "TaVO₅ ends, before relaxing and in one cell of its face, in O, V at 1.7 Å, O₂ at 2.1 Å, TaO at 2.7 Å"], "other_endings": [], "bonding": "shortest distance across 2.23 Å (O–Ta, the film's atom first); contacts within 1.17 times their covalent radii and 0.7 Å of both atoms' shortest: O–Ta 2.5 per nm² at 2.23–2.35 Å", "structure": {"cell_A": [[0.0, 5.511, 0.0], [-14.513, 0.0, 0.0], [0.0, 0.0, 56.0]], "symbols": "O O Ta Ta O O O O O O Ta Ta O O O O Ta Ta O O O O O O Ta Ta O O O O Ta Ta O O O O O O Ta Ta O O O O Ta Ta O O O O O O Ta Ta O O O O Ta Ta O O O O O O Ta Ta O O O O Ta Ta O O O O O O Ta Ta O O O O Ta Ta O O O O O O Ta Ta O O O O Ta Ta O O O O O O Ta Ta O O O O Ta Ta O O O O O O Ta Ta O O O V O O O Ta O O Ta O O O V O O V O O O Ta O O Ta O O O V O O V O O O Ta O O Ta O O O V O O V O O O Ta O O Ta O O O V O O V O O O Ta O O Ta O O O V O O V O O O Ta O O Ta O O O V O O V O O O Ta O O Ta O O O V O O V O O O Ta O O Ta O O O V O", "substrate_atoms": 126, "positions_from_the_learned_potential_A": [[-9.54, 5.14, 6.58], [-4.99, 2.39, 6.58], [-8.6, 3.65, 7.39], [-5.92, 0.89, 7.39], [-7.41, 2.12, 7.39], [-7.12, 4.88, 7.39], [-5.33, 0.99, 9.18], [-9.18, 3.74, 9.18], [-6.98, 2.86, 10.52], [-7.54, 0.11, 10.52], [-6.03, 1.34, 10.92], [-8.48, 4.09, 10.92], [-5.19, 5.05, 11.73], [-9.33, 2.29, 11.73], [-6.91, 1.22, 12.83], [-7.6, 3.98, 12.83], [-6.07, 4.94, 13.65], [-8.44, 2.19, 13.65], [-5.11, 3.41, 14.04], [-9.4, 0.66, 14.04], [-7.72, 2.55, 15.38], [-6.8, 5.3, 15.38], [-9.4, 4.44, 16.73], [-5.11, 1.68, 16.73], [-8.44, 2.91, 17.11], [-6.07, 0.15, 17.11], [-7.6, 1.12, 17.93], [-6.91, 3.88, 17.93], [-9.33, 2.81, 19.02], [-5.19, 0.04, 19.05], [-8.47, 1.01, 19.84], [-6.01, 3.78, 19.93], [-7.54, 4.99, 20.24], [-6.99, 2.24, 20.24], [-5.39, 4.06, 21.67], [-9.27, 1.32, 21.53], [-7.24, 0.05, 23.2], [-7.28, 2.7, 23.14], [-6.02, 4.13, 23.53], [-8.63, 1.39, 23.31], [-4.94, 2.68, 24.35], [-9.56, 5.49, 24.32], [-4.7, 5.14, 6.58], [-0.15, 2.39, 6.58], [-3.76, 3.65, 7.39], [-1.08, 0.89, 7.39], [-2.57, 2.12, 7.39], [-2.28, 4.88, 7.39], [-0.5, 0.99, 9.18], [-4.35, 3.74, 9.18], [-2.14, 2.86, 10.52], [-2.7, 0.11, 10.52], [-1.19, 1.34, 10.92], [-3.64, 4.09, 10.92], [-0.35, 5.05, 11.73], [-4.49, 2.29, 11.73], [-2.07, 1.22, 12.83], [-2.77, 3.98, 12.83], [-1.23, 4.94, 13.65], [-3.61, 2.19, 13.65], [-0.27, 3.41, 14.04], [-4.56, 0.66, 14.04], [-2.88, 2.55, 15.38], [-1.96, 5.3, 15.38], [-4.56, 4.44, 16.73], [-0.27, 1.68, 16.73], [-3.61, 2.91, 17.11], [-1.23, 0.15, 17.11], [-2.77, 1.12, 17.93], [-2.07, 3.88, 17.93], [-4.49, 2.8, 19.05], [-0.35, 0.05, 19.03], [-3.64, 1.02, 19.86], [-1.18, 3.78, 19.91], [-2.72, 4.98, 20.22], [-2.13, 2.23, 20.26], [-0.59, 4.19, 21.63], [-4.34, 1.34, 21.6], [-2.27, 0.33, 23.56], [-2.63, 3.05, 23.27], [-1.15, 4.22, 23.51], [-3.79, 1.46, 23.41], [-0.14, 2.66, 24.01], [-4.78, 5.47, 24.16], [-14.38, 5.14, 6.58], [-9.82, 2.39, 6.58], [-13.44, 3.65, 7.39], [-10.76, 0.89, 7.39], [-12.24, 2.12, 7.39], [-11.96, 4.88, 7.39], [-10.17, 0.99, 9.18], [-14.02, 3.74, 9.18], [-11.81, 2.86, 10.52], [-12.37, 0.11, 10.52], [-10.87, 1.34, 10.92], [-13.32, 4.09, 10.92], [-10.02, 5.05, 11.73], [-14.17, 2.29, 11.73], [-11.75, 1.22, 12.83], [-12.44, 3.98, 12.83], [-10.91, 4.94, 13.65], [-13.28, 2.19, 13.65], [-9.95, 3.41, 14.04], [-14.24, 0.66, 14.04], [-12.55, 2.55, 15.38], [-11.63, 5.3, 15.38], [-14.24, 4.44, 16.73], [-9.95, 1.68, 16.73], [-13.28, 2.91, 17.11], [-10.91, 0.15, 17.11], [-12.44, 1.12, 17.93], [-11.75, 3.88, 17.93], [-14.16, 2.81, 19.03], [-10.03, 0.04, 19.02], [-13.31, 1.0, 19.82], [-10.86, 3.76, 19.86], [-12.38, 4.98, 20.24], [-11.8, 2.23, 20.22], [-10.15, 4.07, 21.59], [-13.99, 1.47, 21.51], [-11.78, 0.34, 23.12], [-12.17, 3.06, 23.64], [-10.71, 4.24, 23.4], [-13.33, 1.48, 23.28], [-9.66, 2.76, 24.15], [-14.17, 5.48, 23.97], [-4.21, 1.58, 49.42], [-11.03, 1.58, 47.91], [-10.0, 3.0, 47.63], [-9.99, 0.16, 47.63], [-5.25, 1.58, 46.91], [-9.08, 4.34, 46.6], [-7.69, 3.0, 46.25], [-7.69, 0.17, 46.25], [-6.65, 1.58, 45.57], [-10.14, 4.34, 45.1], [-5.35, 2.96, 44.61], [-5.36, 0.18, 44.62], [-4.47, 4.33, 44.28], [-7.57, 1.58, 43.76], [-11.16, 4.34, 42.68], [-7.99, 1.6, 42.08], [-8.89, 2.97, 41.74], [-8.94, 0.24, 41.73], [-6.51, 1.63, 41.18], [-10.23, 4.35, 40.96], [-11.38, 2.97, 40.3], [-11.38, 0.21, 40.29], [-5.27, 1.59, 39.64], [-9.0, 4.31, 39.41], [-6.62, 2.96, 38.85], [-6.56, 0.18, 38.87], [-7.52, 4.34, 38.51], [-4.35, 1.59, 37.91], [-7.98, 4.35, 36.85], [-11.15, 1.59, 36.25], [-10.2, 2.95, 35.89], [-10.24, 0.22, 35.91], [-5.38, 1.55, 35.35], [-8.91, 4.35, 35.12], [-7.76, 2.97, 34.47], [-7.75, 0.21, 34.46], [-6.6, 1.6, 33.81], [-10.14, 4.39, 33.58], [-5.31, 3.0, 33.04], [-5.26, 0.22, 33.02], [-4.36, 4.36, 32.68], [-7.53, 1.59, 32.08], [-11.14, 4.32, 30.97], [-8.04, 1.58, 30.46], [-8.87, 2.96, 30.0], [-8.95, 0.24, 30.1], [-6.35, 1.46, 29.78], [-10.27, 4.36, 29.18], [-11.34, 2.94, 28.48], [-11.39, 0.26, 28.54], [-5.37, 1.65, 28.25], [-8.92, 4.46, 27.72], [-6.33, 3.29, 27.74], [-6.45, 0.57, 27.11], [-7.3, 4.51, 26.99], [-7.24, 4.13, 25.42], [-11.46, 1.58, 49.42], [-3.77, 1.58, 47.91], [-2.74, 3.0, 47.63], [-2.73, 0.16, 47.63], [-12.51, 1.58, 46.91], [-1.83, 4.34, 46.6], [-0.43, 3.0, 46.25], [-0.44, 0.17, 46.25], [-13.9, 1.58, 45.57], [-2.88, 4.34, 45.1], [-12.6, 2.96, 44.61], [-12.62, 0.18, 44.62], [-11.73, 4.33, 44.28], [-0.31, 1.58, 43.76], [-3.9, 4.34, 42.68], [-0.73, 1.6, 42.08], [-1.63, 2.97, 41.74], [-1.69, 0.24, 41.73], [-13.77, 1.63, 41.18], [-2.97, 4.35, 40.96], [-4.13, 2.97, 40.3], [-4.12, 0.21, 40.29], [-12.53, 1.59, 39.64], [-1.74, 4.31, 39.41], [-13.88, 2.96, 38.85], [-13.82, 0.18, 38.87], [-0.26, 4.34, 38.51], [-11.61, 1.59, 37.91], [-0.73, 4.35, 36.85], [-3.9, 1.59, 36.25], [-2.95, 2.95, 35.89], [-2.99, 0.22, 35.91], [-12.63, 1.55, 35.35], [-1.65, 4.35, 35.12], [-0.5, 2.97, 34.47], [-0.49, 0.21, 34.46], [-13.86, 1.6, 33.81], [-2.88, 4.39, 33.58], [-12.57, 3.0, 33.04], [-12.52, 0.22, 33.02], [-11.62, 4.36, 32.68], [-0.27, 1.59, 32.08], [-4.04, 4.32, 30.96], [-0.91, 1.68, 30.53], [-1.7, 3.13, 30.35], [-1.98, 0.44, 30.28], [-13.89, 1.57, 29.56], [-3.02, 4.38, 29.31], [-3.85, 2.9, 28.49], [-4.08, 0.21, 28.48], [-12.75, 1.62, 28.14], [-1.35, 4.52, 28.25], [-13.69, 3.02, 27.16], [-13.65, 0.34, 27.0], [-0.21, 4.44, 26.96], [-1.2, 4.33, 25.68]], "relaxed_positions_A": [[-9.54, 5.14, 6.58], [-4.99, 2.39, 6.58], [-8.6, 3.65, 7.39], [-5.92, 0.89, 7.39], [-7.41, 2.12, 7.39], [-7.12, 4.88, 7.39], [-5.33, 0.99, 9.18], [-9.18, 3.74, 9.18], [-6.98, 2.86, 10.52], [-7.54, 0.11, 10.52], [-6.03, 1.34, 10.92], [-8.48, 4.09, 10.92], [-5.19, 5.05, 11.73], [-9.33, 2.29, 11.73], [-6.91, 1.22, 12.83], [-7.6, 3.98, 12.83], [-6.07, 4.94, 13.65], [-8.44, 2.19, 13.65], [-5.11, 3.41, 14.04], [-9.4, 0.66, 14.04], [-7.72, 2.55, 15.38], [-6.8, 5.3, 15.38], [-9.4, 4.44, 16.73], [-5.11, 1.68, 16.73], [-8.44, 2.91, 17.11], [-6.07, 0.15, 17.11], [-7.6, 1.12, 17.93], [-6.91, 3.88, 17.93], [-9.33, 2.81, 19.03], [-5.19, 0.05, 19.05], [-8.47, 1.02, 19.84], [-6.02, 3.78, 19.9], [-7.53, 5.0, 20.24], [-6.99, 2.25, 20.24], [-5.35, 4.06, 21.65], [-9.27, 1.33, 21.54], [-7.26, -0.0, 23.16], [-7.25, 2.68, 23.16], [-5.99, 4.14, 23.46], [-8.63, 1.39, 23.3], [-4.92, 2.69, 24.35], [-9.57, 5.49, 24.32], [-4.7, 5.14, 6.58], [-0.15, 2.39, 6.58], [-3.76, 3.65, 7.39], [-1.08, 0.89, 7.39], [-2.57, 2.12, 7.39], [-2.28, 4.88, 7.39], [-0.5, 0.99, 9.18], [-4.35, 3.74, 9.18], [-2.14, 2.86, 10.52], [-2.7, 0.11, 10.52], [-1.19, 1.34, 10.92], [-3.64, 4.09, 10.92], [-0.35, 5.05, 11.73], [-4.49, 2.29, 11.73], [-2.07, 1.22, 12.83], [-2.77, 3.98, 12.83], [-1.23, 4.94, 13.65], [-3.61, 2.19, 13.65], [-0.27, 3.41, 14.04], [-4.56, 0.66, 14.04], [-2.88, 2.55, 15.38], [-1.96, 5.3, 15.38], [-4.56, 4.44, 16.73], [-0.27, 1.68, 16.73], [-3.61, 2.91, 17.11], [-1.23, 0.15, 17.11], [-2.77, 1.12, 17.93], [-2.07, 3.88, 17.93], [-4.49, 2.81, 19.05], [-0.35, 0.05, 19.03], [-3.65, 1.02, 19.86], [-1.19, 3.78, 19.88], [-2.71, 4.99, 20.22], [-2.14, 2.24, 20.25], [-0.56, 4.17, 21.62], [-4.35, 1.33, 21.6], [-2.27, 0.3, 23.53], [-2.6, 3.03, 23.25], [-1.12, 4.22, 23.46], [-3.78, 1.46, 23.4], [-0.13, 2.67, 24.05], [-4.79, 5.48, 24.16], [-14.38, 5.14, 6.58], [-9.82, 2.39, 6.58], [-13.44, 3.65, 7.39], [-10.76, 0.89, 7.39], [-12.24, 2.12, 7.39], [-11.96, 4.88, 7.39], [-10.17, 0.99, 9.18], [-14.02, 3.74, 9.18], [-11.81, 2.86, 10.52], [-12.37, 0.11, 10.52], [-10.87, 1.34, 10.92], [-13.32, 4.09, 10.92], [-10.02, 5.05, 11.73], [-14.17, 2.29, 11.73], [-11.75, 1.22, 12.83], [-12.44, 3.98, 12.83], [-10.91, 4.94, 13.65], [-13.28, 2.19, 13.65], [-9.95, 3.41, 14.04], [-14.24, 0.66, 14.04], [-12.55, 2.55, 15.38], [-11.63, 5.3, 15.38], [-14.24, 4.44, 16.73], [-9.95, 1.68, 16.73], [-13.28, 2.91, 17.11], [-10.91, 0.15, 17.11], [-12.44, 1.12, 17.93], [-11.75, 3.88, 17.93], [-14.16, 2.82, 19.03], [-10.03, 0.05, 19.03], [-13.31, 1.01, 19.82], [-10.86, 3.77, 19.85], [-12.37, 4.99, 20.24], [-11.81, 2.24, 20.23], [-10.13, 4.08, 21.59], [-14.02, 1.45, 21.52], [-11.81, 0.31, 23.11], [-12.17, 3.04, 23.57], [-10.71, 4.24, 23.38], [-13.35, 1.48, 23.27], [-9.67, 2.75, 24.14], [-14.19, 5.48, 24.01], [-4.21, 1.59, 49.43], [-11.03, 1.59, 47.92], [-10.0, 3.01, 47.63], [-9.99, 0.17, 47.64], [-5.25, 1.59, 46.91], [-9.09, 4.34, 46.61], [-7.69, 3.01, 46.25], [-7.7, 0.17, 46.25], [-6.65, 1.59, 45.57], [-10.14, 4.35, 45.11], [-5.35, 2.96, 44.61], [-5.36, 0.19, 44.63], [-4.48, 4.34, 44.28], [-7.57, 1.59, 43.77], [-11.16, 4.35, 42.69], [-7.99, 1.6, 42.09], [-8.89, 2.98, 41.74], [-8.94, 0.25, 41.73], [-6.51, 1.63, 41.19], [-10.23, 4.35, 40.96], [-11.39, 2.98, 40.3], [-11.38, 0.22, 40.3], [-5.27, 1.6, 39.65], [-9.0, 4.32, 39.42], [-6.62, 2.96, 38.85], [-6.56, 0.19, 38.88], [-7.52, 4.35, 38.51], [-4.35, 1.6, 37.92], [-7.99, 4.36, 36.85], [-11.15, 1.6, 36.26], [-10.21, 2.96, 35.89], [-10.25, 0.22, 35.91], [-5.38, 1.56, 35.36], [-8.91, 4.36, 35.13], [-7.76, 2.97, 34.47], [-7.75, 0.22, 34.47], [-6.61, 1.6, 33.81], [-10.14, 4.4, 33.58], [-5.32, 3.01, 33.05], [-5.26, 0.23, 33.03], [-4.36, 4.36, 32.68], [-7.53, 1.6, 32.08], [-11.14, 4.33, 31.0], [-8.03, 1.6, 30.45], [-8.88, 2.97, 30.02], [-8.95, 0.25, 30.08], [-6.36, 1.48, 29.77], [-10.29, 4.37, 29.16], [-11.36, 2.95, 28.52], [-11.42, 0.25, 28.56], [-5.39, 1.66, 28.23], [-8.97, 4.45, 27.72], [-6.35, 3.28, 27.71], [-6.51, 0.56, 27.14], [-7.33, 4.5, 26.97], [-7.27, 4.15, 25.42], [-11.47, 1.59, 49.43], [-3.78, 1.59, 47.92], [-2.74, 3.01, 47.63], [-2.74, 0.17, 47.64], [-12.51, 1.59, 46.91], [-1.83, 4.34, 46.61], [-0.43, 3.01, 46.25], [-0.44, 0.17, 46.25], [-13.9, 1.59, 45.57], [-2.88, 4.35, 45.11], [-12.6, 2.96, 44.61], [-12.62, 0.19, 44.63], [-11.73, 4.34, 44.28], [-0.31, 1.59, 43.77], [-3.9, 4.35, 42.69], [-0.73, 1.6, 42.09], [-1.64, 2.98, 41.74], [-1.69, 0.25, 41.73], [-13.77, 1.63, 41.19], [-2.97, 4.35, 40.96], [-4.13, 2.98, 40.3], [-4.12, 0.22, 40.3], [-12.53, 1.6, 39.65], [-1.74, 4.32, 39.42], [-13.88, 2.96, 38.85], [-13.82, 0.19, 38.88], [-0.26, 4.35, 38.51], [-11.61, 1.6, 37.92], [-0.73, 4.36, 36.85], [-3.9, 1.6, 36.26], [-2.95, 2.96, 35.89], [-2.99, 0.22, 35.91], [-12.63, 1.56, 35.36], [-1.65, 4.36, 35.13], [-0.51, 2.97, 34.47], [-0.5, 0.22, 34.47], [-13.86, 1.6, 33.81], [-2.88, 4.4, 33.58], [-12.57, 3.01, 33.05], [-12.52, 0.23, 33.03], [-11.62, 4.36, 32.68], [-0.27, 1.6, 32.08], [-4.03, 4.34, 30.98], [-0.91, 1.69, 30.53], [-1.71, 3.14, 30.36], [-1.98, 0.45, 30.28], [-13.91, 1.58, 29.54], [-3.02, 4.4, 29.3], [-3.87, 2.91, 28.53], [-4.1, 0.21, 28.47], [-12.77, 1.62, 28.1], [-1.38, 4.51, 28.24], [-13.71, 3.02, 27.13], [-13.67, 0.33, 26.99], [-0.24, 4.43, 26.95], [-1.23, 4.32, 25.68]], "largest_force_eV_per_A": 0.076}, "notes_on_the_results": {"warnings": ["The slab of Ta₂O₅ carries a field, by which its levels are put 0.18 eV higher at the interface than in its middle. The values are less sure for that."]}, "run_times": ["structure search with the learned potential PET-MAD and D3 (238 atoms): 1,067 s on 16 vCPUs (AMD EPYC).", "r²SCAN+rVV10 potentials and edges of a bulk crystal in our DFT code, 2 runs (14 to 28 atoms): 9 to 12 s each on 16 vCPUs (Intel Xeon).", "HSE06 band edges of a bulk crystal in our DFT code (14 atoms): 10 s on 16 vCPUs (AMD EPYC).", "HSE06 band edges of a bulk crystal in our DFT code (28 atoms): 8 s on 60 vCPUs (AMD EPYC).", "r²SCAN+rVV10 relaxation of a slab in our DFT code, 3 runs (112 to 238 atoms): 206 to 1,869 s each on 16 vCPUs (Intel Xeon).", "r²SCAN+rVV10 single point of a slab in our DFT code, 3 runs (112 to 238 atoms): 89 to 505 s each on 16 vCPUs (Intel Xeon)."]}